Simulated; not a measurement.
{"formula": "ZrVAt6", "space_group": "P-31m", "property": "Bader charges", "method": {"name": "r²SCAN+rVV10, with Bader's analysis of the density", "program": "our DFT code", "known_error": "In our tests on over 100 crystals, our DFT code's and VASP's mean charges of an element differed by 0.01 e in the median, and by about 0.3 e at most, in perchlorates, where our DFT code's match a calculation with all the electrons."}, "notes": ["A Bader charge is not an oxidation state: in a salt it's usually smaller, and in an alloy it also counts how the atoms share the space.", "Our own script averages the atoms' charges, and gives any maximum of the density on a bond between two like atoms of a non-metal or metalloid to those atoms.", "The values leave out spin–orbit coupling.", "The remaining notes are on the crystal's structure and ground state.", "Nearly all the compounds of At from which the hull is built are copies of like elements' compounds, so a missing competing phase is likelier than usual.", "Spin–orbit coupling, left out unless a result names it, is strong in At. In our r²SCAN tests it raised four astatides' formation energies by 0.2 eV per At atom, lowered KAtF₄'s by as much, and narrowed the astatides' gaps by up to 0.9 eV.", "The ground state's band edges weren't searched for again with spin–orbit coupling, so its gap with that may be too wide. The ground state's two gaps alone don't show whether spin–orbit coupling has inverted the bands.", "Without a U, the gap in r²SCAN+rVV10 of a compound with moments on an open d shell can be several times too narrow.", "With spin–orbit coupling a gap in r²SCAN+rVV10 is usually too narrow, unless the bands are inverted, so it needn't be nearer the real one than the gap without.", "r²SCAN+rVV10 can choose the wrong magnetic order, or give one to a crystal that really has none."], "structure": {"cell": {"a": 7.364, "c": 6.828}, "sites": [["Zr", "1a", 0, 0, 0], ["V", "1b", 0, 0, 0.5], ["At", "6k", 0.325, 0, 0.2548]], "relaxed_in": "r²SCAN+rVV10", "starting_structure": "a guess, made by putting other elements into another crystal's structure, with its cell estimated from like compounds, by learned potentials and a fit to DFT's volumes"}, "values": {"mean_charges_e": {"Zr": 1.84, "V": 1.11, "At": -0.49}, "mean_basin_volumes_Å3": {"Zr": 15.1, "V": 13.4, "At": 48.7}}, "ground_state": {"method": "r²SCAN+rVV10", "program": "our DFT code", "energy_above_hull_meV_per_atom": 0, "magnetic_order": "antiferromagnetic"}, "run_times": {"this_property": ["Our DFT code, r²SCAN+rVV10 single point with Bader charges (16 atoms, 75 k-points, spin-polarised): 45 s on 16 vCPUs (Intel Xeon)."]}}